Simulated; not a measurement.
{"formula": "Ca6RuN5", "space_group": "Cmcm", "property": "a calculation that gave no result", "of": {"calculation": "magnetocrystalline anisotropy", "settings": {"functional": "r2SCAN", "self-consistent": false}}, "method": {"name": "magnetocrystalline anisotropy, for the crystal as relaxed in r²SCAN", "program": "dft"}, "notes": ["The remaining notes are on the crystal's structure and ground state.", "r²SCAN can choose the wrong magnetic order, or give one to a crystal that really has none."], "caution": "The crystal's structure or ground state is in some doubt; see the notes after the results.", "structure": {"cell": {"a": 10.769, "b": 6.297, "c": 12.378}, "sites": [["Ca", "8f", 0, 0.0954, 0.118], ["Ca", "16h", 0.196, 0.3004, 0.6174], ["Ru", "4c", 0, 0.4815, 0.25], ["N", "4c", 0, 0.792, 0.25], ["N", "8e", 0.1674, 0, 0], ["N", "8g", 0.1533, 0.3484, 0.25]], "relaxed_in": "r²SCAN", "starting_structure": "a guess, made by putting other elements into another crystal's structure, and relaxing or resizing it with learned potentials"}, "ground_state": {"method": "r²SCAN", "program": "dft", "energy_above_hull_meV_per_atom": 43, "magnetic_order": "antiferromagnetic", "kind_of_order_is_decided_in_this_method": false}, "notes_on_the_results": {"notes": ["The anisotropy is not settled, since the spins' response to spin–orbit coupling could not be solved in second variation. Self-consistent runs, which don't need that response, weren't made.", "The remaining notes are on the crystal's structure and ground state.", "The crystal's relaxation began in space group P6_3/mcm with 24 atoms in the primitive cell, and didn't keep that symmetry.", "The magnetic order is undecided, since the lowest states are too close to rank with confidence.", "The gap depends on the order: in r²SCAN and on the same k-points, another state, with a net moment of 1.0 μB per formula unit, has a gap that is 0.10 eV narrower.", "Without a U, the gap in r²SCAN of a compound with moments on an open d shell can be several times too narrow.", "The ground state leaves out spin–orbit coupling, which is strong on Ru, and can change or remove the moments, and with them the order and any gap."]}, "run_times": {"this_calculation": ["r²SCAN single point with force-theorem magnetic anisotropy, stopped by an error (24 atoms, 63 k-points, spin-polarised): 2.1 min on 16 vCPUs (AMD EPYC).", "r²SCAN single point (24 atoms, 63 k-points, spin-polarised): 43 s on 16 vCPUs (AMD EPYC).", "pymatgen, Ewald sums of magnetic dipoles: 1 s on 4 vCPUs (AMD EPYC).", "Together these used 45 vCPU-minutes."]}}